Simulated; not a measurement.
{"formula": "UI2Br4", "space_group": "P-1", "property": "effective masses", "method": {"name": "r²SCAN+rVV10 without spin–orbit coupling or phonons, as the bare bands' conductivity masses, averaged over each edge's carriers at 300 K", "program": "The DFT code and BoltzTraP2 26.3.1", "known_error": "We have no test on crystals of molecules or on bands as narrow as its electrons', whose masses depend strongly on the functional, and whose real carriers often hop as small polarons."}, "notes": ["A carrier's mass is the harmonic mean over directions.", "The distance to the next band is the least at one k-point, among the states within 0.1 eV of the edge.", "A density-of-states mass gives the effective density of states at 300 K, and can lie under the conductivity mass where a band isn't parabolic.", "Values are capped at 50 mₑ. A heavier mass is only rough, and the interpolation's noise can make it far too light.", "In reality an actinide's 5f bands are much changed by spin–orbit coupling and by correlation, which are left out, so the figures for any edge that is made of them are only a rough guide.", "Coordinates of k are in the reciprocal axes of the conventional cell.", "The remaining notes are on the crystal's structure and ground state.", "The ground state's two gaps alone don't show whether spin–orbit coupling has inverted the bands.", "Where empty 5f levels set the gap, that in r²SCAN+rVV10 can be far narrower than a hybrid functional's, and we haven't tested it against measurement.", "With spin–orbit coupling a gap in r²SCAN+rVV10 is usually too narrow, unless the bands are inverted, so it needn't be nearer the real one than the gap without."], "caution": "Some of these results are doubtful; see the notes after them.", "structure": {"cell": {"a": 7.031, "b": 6.691, "c": 7.595, "alpha": 90.27, "beta": 61.6, "gamma": 60.48}, "sites": [["U", "1a", 0, 0, 0], ["I", "2i", 0.1516, 0.104, 0.2574], ["Br", "2i", 0.1666, 0.2269, 0.7524], ["Br", "2i", 0.4657, 0.5953, 0.7643]], "relaxed_in": "r²SCAN+rVV10", "starting_structure": "a guess, made by putting other elements into another crystal's structure, and relaxing or resizing it with learned potentials"}, "values": {"electron_mass_mₑ": "over 50", "electron_masses_by_direction_mₑ": {"at 12° from a": "over 50", "at 18° from b": "over 50", "normal to the ab plane": "over 50"}, "electron_density_of_states_mass_mₑ": 41, "effective_density_of_conduction_states_at_300_K_per_cm3": 6.6e+21, "conduction_bottom_at": "zone-boundary point k = (0.5, 0, 0)", "distance_to_the_next_conduction_band_eV": 0.19, "hole_mass_mₑ": 2.2, "hole_masses_by_direction_mₑ": {"at 4° from [10−1]": 1.2, "at 10° from [101]": 2.2, "at 4° from the normal to the ac plane": 14}, "hole_density_of_states_mass_mₑ": 4.1, "effective_density_of_valence_states_at_300_K_per_cm3": 2.1e+20, "valence_top_at": "near k = (0.59, 0.29, 0.53)", "distance_to_the_next_valence_band_eV": 0.19}, "ground_state": {"method": "r²SCAN+rVV10", "program": "dft", "energy_above_hull_meV_per_atom": 99, "magnetic_order": "none"}, "notes_on_the_results": {"notes": ["The conduction band comes within 0.02 eV of its bottom at a point near k = (0.59, 0.29, 0.53) too.", "Electrons, whose edge lies at the zone-boundary point k = (0.5, 0, 0): 910 mₑ at 12° from a, 1200 at 18° from b and 76000 normal to the ab plane, with a harmonic mean of 1500. Their band comes within 0.02 eV of that edge at a point near k = (0.59, 0.29, 0.53), where the gap counts as direct. Their density-of-states mass, with all bands and valleys, is 40.9 mₑ. At the edge's own wavevector, the next band lies 0.29 eV higher. Among the states within 0.1 eV of the edge, that vertical distance falls to about 0.19 eV.", "HSE06 puts the conduction bottom at zone-boundary point k = (0, 0, 0.5), so the electrons' masses may differ from these.", "The gap of these bands, 0.71 eV, is well under HSE06's with spin–orbit coupling, 1.38, so their edges may be other states than the real ones, or have other shapes.", "The remaining notes are on the crystal's structure and ground state.", "The crystal's relaxation moved far from the starting structure."]}, "run_times": {"this_property": ["r²SCAN+rVV10 single point with band energies, 5 runs (7 atoms, 90 k-points): from 11 s (bands at 264 k-points) to 29 s (bands at 320 k-points) on 16 vCPUs (Intel Xeon), summing to 93 s.", "r²SCAN+rVV10 single point with band energies (7 atoms, 90 k-points, bands at 1 k-point): 18 s on 4 vCPUs (Intel Xeon).", "BoltzTraP2, band interpolation and Boltzmann transport (7 atoms, 6 bands, 624 irreducible k-points): 12 s on 4 vCPUs (Intel Xeon).", "Together these used 27 vCPU-minutes."]}}